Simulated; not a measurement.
{"material": "Im-3m Cs(110) on Fd-3m ZnGa₂O₄(110)", "family": "metals on semiconductors and insulators", "design": {"substrate": "ZnGa2O4", "film": "Cs", "fit": 1}, "method": "One abrupt interface between two stoichiometric slabs in vacuum, at 0 K, with the film strained to the substrate. Indices are on the axes of each space group's standard setting. Each crystal was relaxed beforehand in r²SCAN+rVV10 in VASP. The learned potential PET-MAD ranked its faces and endings, and with D3 chose the arrangement, and but for magnetic metals and some other magnets set the film's thinning and inner displacements and each slab's far face, which DFT holds as they are. r²SCAN+rVV10 in our DFT code (PAW, 480 eV, dipole correction) relaxed up to 6 Å on each side of the interface, and the same atoms of each slab alone, for up to three pairs of endings. The values are those of the pair with the highest work of separation less the cost of its two cuts, which is the potential's less what the bare slabs gain in DFT. Band edges are those of the unstrained bulk crystals in HSE06, plus any spin–orbit shift from r²SCAN in VASP, lined up by the atoms' potentials in each slab's middle, and followed to the interface along any field there.", "check_against_measurements": {"summary": "The barriers were compared with published measurements on 249 pairs, whatever face was measured and with a pair's two barriers related by its measured gap, and were 0.45 eV off for electrons and 0.53 for holes (root mean square), with the largest misses on wide gaps. Their differences between two substrates under one metal beat predicting none, though for electrons only narrowly without the gaps of over 5 eV, but those between two metals on one substrate didn't: they were 0.44 eV off against 0.38, though 70% of those measured at 0.2 eV or more had the right sign. The works were compared with those of 62 pairs, mostly from liquid drops on ceramics or glass and then raised by 28% (the median by which the solid metals' calculated surface energies exceed their liquids' measured surface tensions), and were 0.76 J/m² too high on average, most of all on nitrides, SiC and diamond, and their differences were worse than predicting none (1.04 against 0.54 J/m²). The dipole is unchecked. Where two metals' barriers were calculated to differ by 0.65 eV or more, the measured difference was typically a third of that, so a ranking of metals is the calculation's, and may not hold in real contacts. The 25 electron barriers that were calculated at 0.6 eV or less, with 1.5 eV or more for holes, were 0.5 eV too low on average. About a fifth of the library was added after this comparison: most of its magnets, ordered alloys and semimetals, every crystal of over 24 atoms, and those with Pr, Nd or a noble gas. Eleven electron barriers with those metals, seven of them Cr's, were then 0.77 eV off, or 0.43 without Cr on BN, which was 2.2 eV too low. Three more were stopped unfinished.", "properties": {"electron barrier": {"bar": "missed, with an error in a change of substrate of 0.63 eV, against a bar of 0.40 and 1.31 for predicting no change", "least_change_taken_as_resolved": "0.65 eV"}, "hole barrier": {"bar": "missed, with an error in a change of substrate of 0.80 eV, against a bar of 0.40 and 1.71 for predicting no change", "least_change_taken_as_resolved": "0.8 eV"}}, "failed": {"a barrier's change between two metals on one substrate": "an error of 0.44 eV, against a bar of 0.40 and 0.38 for predicting no change", "work of separation": "an error in a change of 1.04 J/m², against a bar of 0.45 and 0.54 for predicting no change"}}, "known_limit": "Against measurements of liquid metals on crystals with a gap, this method's works of separation did worse than predicting no change. They are those of ideal, clean faces, and can be many times the measured ones, above all on diamond, SiC and nitrides. Our DFT code often warns that a k-mesh, which is shifted off Γ, lacks the crystal's symmetry. For 107 bulk crystals with that warning, the HSE06 gaps were within 0.1 eV of VASP's. Its effect on the slabs is untested.", "warnings": ["Nothing tests how far the two crystals would react in time, or whether this interface could be grown. Other faces, endings or oxygen contents can give very different values."], "caution": "Some of these results are doubtful; see the notes after them.", "substrate": {"formula": "ZnGa2O4", "space_group": "Fd-3m", "lattice_lengths_A": [8.322, 8.322, 8.322], "face": "(110)", "cells_in_the_ending": 1, "outer_planes_before_relaxing": "GaO₂, Zn₂Ga₂O₄ at 1.6 Å, Ga₂O₄ at 3.1 Å (the cut goes through a plane of Ga₂O₄, and leaves it partly filled, with GaO₂)", "on_the_relaxed_bare_face": "each element's outermost atom lies at a depth of 0.0 Å for O, 0.4 Å for Ga and 1.4 Å for Zn", "hse06_gap_eV": 4.42, "r2scan_rvv10_gap_without_spin_orbit_coupling_eV": 3.2, "spin_orbit_coupling_included": true, "bare_ionisation_energy_eV": 8.67, "bare_electron_affinity_eV": 4.25}, "film": {"formula": "Cs", "space_group": "Im-3m", "lattice_lengths_A": [6.161, 6.161, 6.161], "face": "(110)", "cells_in_the_ending": 1, "outer_planes_before_relaxing": "Cs, Cs at 4.4 Å", "note": "The lattice lengths are the unstrained crystal's, and the bare levels the strained film's.", "bare_work_function_eV": 2.22}, "fit": "2 cells of Cs(110) on 1 of ZnGa₂O₄(110), with [001] along [1-10], in 49.0 Å² and 104 atoms; the film is strained by −4.5% and −4.5% in the plane and +3.1% along its normal", "values": {"electron_barrier_eV": 0.24, "hole_barrier_eV": 4.18, "work_of_separation_J_per_m2": 1.12, "shortest_distance_across_A": 2.62, "interface_dipole_eV": -2.26}, "standard_errors": {"electron_barrier_eV": 0.2, "hole_barrier_eV": 0.2, "interface_dipole_eV": 0.2}, "definitions": {"electron_barrier_eV": "The substrate's conduction edge less the Fermi level.", "hole_barrier_eV": "The Fermi level less the substrate's valence edge.", "work_of_separation_J_per_m2": "The energy to part the interface into two relaxed slabs, with the film still strained.", "shortest_distance_across_A": "The shortest distance between an atom of the substrate and one of the film.", "interface_dipole_eV": "How far joining raises the film's levels against the substrate's, from where a common vacuum level puts them.", "standard_errors": "Rough allowances for tied endings, a field in a slab, charge in r²SCAN's bands or a semimetal's gap on the k-mesh. They aren't statistical, and leave out the method's own error."}, "search": ["the learned potential PET-MAD, with D3's dispersion, relaxed 32 placings, and has a work of separation of 1.21 J/m² for this one", "ZnGa₂O₄ ends, before relaxing and in one cell of its face, in GaO₂, Zn₂Ga₂O₄ at 1.6 Å, Ga₂O₄ at 3.1 Å (the cut goes through a plane of Ga₂O₄, and leaves it partly filled, with GaO₂)"], "other_endings": [], "bonding": "shortest distance across 2.62 Å (Cs–O, the film's atom first); contacts within 1.17 times their covalent radii and 0.7 Å of both atoms' shortest: Cs–O 18.4 per nm² at 2.62–3.60 Å, Cs–Zn 6.1 per nm² at 3.18–3.62 Å", "structure": {"cell_A": [[5.885, 0.0, 0.0], [0.0, 8.322, 0.0], [0.0, 0.0, 44.8]], "symbols": "O Ga O Zn Zn Ga Ga O O O O O O Ga Ga O O Zn Zn Ga Ga O O O O O O Ga Ga O O Zn Zn Ga Ga O O O O O O Ga Ga O O Zn Zn Ga Ga O O O O O O Ga Ga O O Zn Zn Ga Ga O O O O O O Ga Ga O O Zn Zn Ga Ga O O O O O O Ga Ga O O Zn Zn Ga Ga O O O O O Ga O Cs Cs Cs Cs Cs Cs", "substrate_atoms": 98, "positions_from_the_learned_potential_A": [[2.95, 4.87, 7.1], [2.95, 3.18, 7.52], [2.94, 1.29, 7.48], [2.94, 6.18, 8.5], [5.88, 3.94, 9.11], [1.6, 0.92, 8.88], [4.28, 0.91, 8.89], [4.34, 2.92, 8.86], [4.46, 7.41, 8.81], [1.55, 2.93, 8.85], [1.43, 7.41, 8.81], [2.94, 1.16, 10.26], [0.0, 0.96, 9.99], [0.0, 7.22, 10.06], [2.94, 3.12, 10.34], [2.94, 5.07, 10.37], [0.0, 5.3, 10.38], [5.88, 2.03, 11.7], [2.94, 8.23, 11.78], [4.4, 5.24, 11.72], [1.49, 5.24, 11.72], [1.31, 7.18, 11.7], [1.58, 3.22, 11.74], [4.57, 7.18, 11.7], [4.31, 3.22, 11.74], [0.0, 5.3, 13.05], [2.94, 5.11, 13.05], [2.94, 3.12, 13.18], [0.0, 7.28, 13.18], [0.0, 0.95, 13.32], [2.94, 1.14, 13.32], [2.94, 6.24, 14.65], [0.0, 4.16, 14.65], [1.47, 1.04, 14.65], [4.41, 1.04, 14.65], [4.28, 3.03, 14.65], [4.55, 7.38, 14.65], [1.61, 3.03, 14.65], [1.34, 7.38, 14.65], [2.94, 1.14, 15.99], [0.0, 0.95, 15.99], [0.0, 7.28, 16.12], [2.94, 3.12, 16.12], [2.94, 5.11, 16.26], [0.0, 5.3, 16.26], [0.0, 2.08, 17.6], [2.94, 0.0, 17.6], [4.41, 5.2, 17.6], [1.47, 5.2, 17.6], [1.34, 7.19, 17.6], [1.61, 3.22, 17.6], [4.55, 7.19, 17.6], [4.28, 3.22, 17.6], [0.0, 5.3, 18.93], [2.94, 5.11, 18.93], [2.94, 3.12, 19.07], [0.0, 7.28, 19.07], [0.0, 0.95, 19.2], [2.94, 1.14, 19.2], [2.94, 6.24, 20.54], [0.0, 4.16, 20.54], [1.47, 1.04, 20.54], [4.41, 1.04, 20.54], [4.28, 3.03, 20.54], [4.55, 7.38, 20.54], [1.61, 3.03, 20.54], [1.34, 7.38, 20.54], [2.94, 1.14, 21.88], [0.0, 0.95, 21.88], [0.0, 7.28, 22.01], [2.94, 3.12, 22.01], [2.94, 5.11, 22.14], [0.0, 5.3, 22.14], [0.0, 2.05, 23.42], [2.94, 8.25, 23.38], [4.41, 5.23, 23.44], [1.48, 5.23, 23.44], [1.31, 7.19, 23.52], [1.58, 3.23, 23.52], [4.57, 7.19, 23.52], [4.3, 3.23, 23.52], [0.0, 5.29, 24.82], [2.94, 5.09, 24.8], [2.94, 3.14, 24.95], [0.0, 7.25, 25.07], [0.0, 1.03, 25.22], [2.94, 1.16, 24.95], [2.94, 6.22, 26.39], [5.88, 3.64, 25.72], [1.61, 0.95, 26.32], [4.28, 0.95, 26.32], [4.29, 2.95, 26.45], [4.52, 7.41, 26.44], [1.6, 2.95, 26.46], [1.37, 7.41, 26.44], [2.94, 1.13, 27.7], [2.95, 3.22, 28.0], [2.94, 5.1, 27.98], [0.02, 3.61, 37.7], [2.96, 3.61, 33.22], [0.01, 5.46, 28.31], [2.96, 7.77, 37.7], [0.02, 7.77, 33.22], [2.96, 7.52, 29.6]], "relaxed_positions_A": [[2.95, 4.87, 7.1], [2.95, 3.18, 7.52], [2.94, 1.29, 7.48], [2.94, 6.18, 8.5], [5.88, 3.94, 9.11], [1.6, 0.92, 8.88], [4.28, 0.91, 8.89], [4.34, 2.92, 8.86], [4.46, 7.41, 8.81], [1.55, 2.93, 8.85], [1.43, 7.41, 8.81], [2.94, 1.16, 10.26], [0.0, 0.96, 9.99], [0.0, 7.22, 10.06], [2.94, 3.12, 10.34], [2.94, 5.07, 10.37], [0.0, 5.3, 10.38], [5.88, 2.03, 11.7], [2.94, 8.23, 11.78], [4.4, 5.24, 11.72], [1.49, 5.24, 11.72], [1.31, 7.18, 11.7], [1.58, 3.22, 11.74], [4.57, 7.18, 11.7], [4.31, 3.22, 11.74], [0.0, 5.3, 13.05], [2.94, 5.11, 13.05], [2.94, 3.12, 13.18], [0.0, 7.28, 13.18], [0.0, 0.95, 13.32], [2.94, 1.14, 13.32], [2.94, 6.24, 14.65], [0.0, 4.16, 14.65], [1.47, 1.04, 14.65], [4.41, 1.04, 14.65], [4.28, 3.03, 14.65], [4.55, 7.38, 14.65], [1.61, 3.03, 14.65], [1.34, 7.38, 14.65], [2.94, 1.14, 15.99], [0.0, 0.95, 15.99], [0.0, 7.28, 16.12], [2.94, 3.12, 16.12], [2.94, 5.11, 16.26], [0.0, 5.3, 16.26], [0.0, 2.08, 17.6], [2.94, 0.0, 17.6], [4.41, 5.2, 17.6], [1.47, 5.2, 17.6], [1.34, 7.19, 17.6], [1.61, 3.22, 17.6], [4.55, 7.19, 17.6], [4.28, 3.22, 17.6], [0.0, 5.3, 18.93], [2.94, 5.11, 18.93], [2.94, 3.12, 19.07], [0.0, 7.28, 19.07], [0.0, 0.95, 19.2], [2.94, 1.14, 19.2], [2.94, 6.24, 20.54], [0.0, 4.16, 20.54], [1.47, 1.04, 20.54], [4.41, 1.04, 20.54], [4.28, 3.03, 20.54], [4.55, 7.38, 20.54], [1.61, 3.03, 20.54], [1.34, 7.38, 20.54], [2.94, 1.14, 21.88], [0.0, 0.95, 21.88], [0.0, 7.28, 22.01], [2.94, 3.12, 22.01], [2.94, 5.11, 22.14], [0.0, 5.3, 22.14], [-0.0, 2.05, 23.46], [2.94, 8.26, 23.43], [4.41, 5.22, 23.46], [1.48, 5.22, 23.46], [1.31, 7.18, 23.48], [1.59, 3.23, 23.49], [4.57, 7.18, 23.48], [4.29, 3.23, 23.49], [0.0, 5.27, 24.8], [2.94, 5.1, 24.79], [2.94, 3.15, 25.01], [0.0, 7.25, 25.06], [0.0, 1.02, 25.2], [2.94, 1.18, 24.93], [2.94, 6.23, 26.43], [5.89, 3.67, 25.82], [1.61, 0.95, 26.32], [4.27, 0.95, 26.32], [4.28, 2.95, 26.46], [4.52, 7.4, 26.37], [1.6, 2.95, 26.46], [1.36, 7.4, 26.37], [2.94, 1.01, 27.65], [2.95, 3.31, 28.25], [2.95, 5.2, 28.02], [0.01, 3.8, 37.66], [2.96, 3.8, 33.18], [0.01, 5.53, 28.4], [2.96, 7.96, 37.66], [0.01, 7.96, 33.18], [2.95, 7.63, 29.63]], "largest_force_eV_per_A": 0.028}, "notes_on_the_results": {"warnings": ["ZnGa₂O₄'s bare levels, and so the dipole, are those of its partly filled plane, and may be far from a real surface's. So may the line-up, where the crystals hardly bond.", "The Fermi level has reached r²SCAN's own conduction band, whose carriers hold it back, so the barriers are less sure. The edges are read just behind the relaxed atoms.", "The joined cell has rearranged, moving an atom of Cs in Cs by 1.8 Å, and another search could end elsewhere."]}, "run_times": ["structure search with the learned potential PET-MAD and D3 (104 atoms): 377 s on 16 vCPUs (AMD EPYC).", "r²SCAN+rVV10 potentials and edges of a bulk crystal in our DFT code (14 atoms): 4 s on 16 vCPUs (AMD EPYC).", "HSE06 band edges of a bulk crystal in our DFT code (14 atoms): 18 s on 16 vCPUs (Intel Xeon).", "r²SCAN+rVV10 relaxation of a slab in our DFT code, 2 runs (6 to 104 atoms): 41 to 1,374 s each on 16 vCPUs (Intel Xeon).", "r²SCAN+rVV10 single point of a slab in our DFT code, 2 runs (6 to 104 atoms): 47 to 1,169 s each on 16 vCPUs (Intel Xeon).", "r²SCAN+rVV10 relaxation of a slab in our DFT code (98 atoms): 67 s on 16 vCPUs (Intel Xeon).", "r²SCAN+rVV10 single point of a slab in our DFT code (98 atoms): 311 s on 16 vCPUs (Intel Xeon)."]}